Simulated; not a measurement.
{"formula": "FrLu3F10", "space_group": "P3m1", "property": "effective masses", "method": {"name": "r²SCAN without spin–orbit coupling or phonons, as the bare bands' conductivity masses, averaged over each edge's carriers at 300 K", "program": "The DFT code and BoltzTraP2 26.3.1"}, "notes": ["A carrier's mass is the harmonic mean over directions.", "The distance to the next band is the least at one k-point, among the states within 0.1 eV of the edge.", "Spin–orbit coupling on its heavy atoms can change the masses markedly.", "r²SCAN puts lutetium's filled 4f level too high, so it may form the valence top here or mix into it, where a real crystal's doesn't.", "Values are capped at 50 mₑ. A heavier mass is only rough, and the interpolation's noise can make it far too light.", "The remaining notes are on the crystal's structure and ground state.", "Nearly all the compounds of Fr from which the hull is built are copies of like elements' compounds, so a missing competing phase is likelier than usual.", "r²SCAN puts Lu's filled 4f levels above fluorine's 2p band, so a fluoride's gap can be too narrow in r²SCAN. In our tests two Lu fluorides' gaps lay 1.2 to 1.3 eV under those with Y in place of Lu, against 0.2 to 0.3 in HSE06.", "The gap of a halide in r²SCAN is typically 25 to 35% too narrow, by our tests.", "With spin–orbit coupling a gap in r²SCAN is usually too narrow, so it needn't be nearer the real one than the gap without."], "caution": "Some of these results are doubtful; see the notes after them.", "values": {"electron_mass_mₑ": 0.51, "electron_masses_by_direction_mₑ": {"in the ab plane": 0.51, "along c": 0.5}, "electron_density_of_states_mass_mₑ": 0.5, "effective_density_of_conduction_states_at_300_K_per_cm3": 8.9e+18, "conduction_bottom_at": "Γ", "distance_to_the_next_conduction_band_eV": 1.32, "hole_mass_mₑ": 6.4, "hole_masses_by_direction_mₑ": {"in the ab plane": "over 50", "along c": 2.2}, "hole_density_of_states_mass_mₑ": 14, "effective_density_of_valence_states_at_300_K_per_cm3": 1.3e+21, "valence_top_at": "Γ", "distance_to_the_next_valence_band_eV": 0.0}, "structure": {"cell": {"a": 7.965, "c": 4.287}, "sites": [["Fr", "1a", 0, 0, 0], ["Lu", "3d", 0.49, 0.51, 0.4514], ["F", "1b", "1/3", "2/3", 0.312], ["F", "3d", 0.1696, 0.8304, 0.5191], ["F", "3d", 0.4981, 0.5019, 0.9505], ["F", "3d", 0.7853, 0.2147, 0.4356]], "relaxed_in": "r²SCAN", "starting_structure": "a guess, made by putting other elements into another crystal's structure, with its cell estimated from like compounds, by learned potentials and a fit to DFT's volumes"}, "ground_state": {"method": "r²SCAN", "program": "dft", "energy_above_hull_meV_per_atom": 0, "magnetic_order": "none"}, "notes_on_the_results": {"notes": ["Holes, whose edge lies at Γ: 150 mₑ in the ab plane and 2.19 along c, with a harmonic mean of 6.38. Their density-of-states mass, with all bands and valleys, is 13.9 mₑ. At the edge's own wavevector, the next band lies 0.04 eV lower. Among the states within 0.1 eV of the edge, that vertical distance falls to zero."], "on_the_method": {"known_error": "We have no test on bands as narrow as its holes', whose masses depend strongly on the functional, and whose real carriers often hop as small polarons, while in our tests the electrons' masses of 12 semiconductors were 8% off HSE06's."}}, "run_times": {"this_property": ["r²SCAN single point with band energies (14 atoms, 36 k-points, bands at 37 k-points): 46 s on 4 vCPUs (Intel Xeon).", "r²SCAN single point with band energies, 4 runs (14 atoms, 36 k-points): from 19 s (bands at 91 k-points) to 31 s (bands at 320 k-points) on 16 vCPUs, summing to 1.7 min.", "BoltzTraP2, band interpolation and Boltzmann transport (14 atoms, 18 bands, 277 irreducible k-points): 6 s on 4 vCPUs (AMD EPYC).", "Together these used 31 vCPU-minutes."]}}